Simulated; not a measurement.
{"material": "P6₃/mcm Nb₅N₆(0001) on Pnnm InS(010)", "family": "metals on semiconductors and insulators", "design": {"substrate": "InS", "film": "Nb5N6", "fit": 1}, "method": "One abrupt interface between two stoichiometric slabs in vacuum, at 0 K, with the film strained to the substrate. Indices are on the axes of each space group's standard setting. Each crystal was relaxed beforehand in r²SCAN+rVV10 in VASP. The learned potential PET-MAD ranked its faces and endings, and with D3 chose the arrangement, and but for magnetic metals and some other magnets set the film's thinning and inner displacements and each slab's far face, which DFT holds as they are. r²SCAN+rVV10 in our DFT code (PAW, 480 eV, dipole correction) relaxed up to 6 Å on each side of the interface, and the same atoms of each slab alone, for up to three pairs of endings. The values are those of the pair with the highest work of separation less the cost of its two cuts, which is the potential's less what the bare slabs gain in DFT. Band edges are those of the unstrained bulk crystals in HSE06, plus any spin–orbit shift from r²SCAN in VASP, lined up by the atoms' potentials in each slab's middle, and followed to the interface along any field there.", "check_against_measurements": {"summary": "The barriers were compared with published measurements on 249 pairs, whatever face was measured and with a pair's two barriers related by its measured gap, and were 0.45 eV off for electrons and 0.53 for holes (root mean square), with the largest misses on wide gaps. Their differences between two substrates under one metal beat predicting none, though for electrons only narrowly without the gaps of over 5 eV, but those between two metals on one substrate didn't: they were 0.44 eV off against 0.38, though 70% of those measured at 0.2 eV or more had the right sign. The works were compared with those of 62 pairs, mostly from liquid drops on ceramics or glass and then raised by 28% (the median by which the solid metals' calculated surface energies exceed their liquids' measured surface tensions), and were 0.76 J/m² too high on average, most of all on nitrides, SiC and diamond, and their differences were worse than predicting none (1.04 against 0.54 J/m²). The dipole is unchecked. Where two metals' barriers were calculated to differ by 0.65 eV or more, the measured difference was typically a third of that, so a ranking of metals is the calculation's, and may not hold in real contacts. The 25 electron barriers that were calculated at 0.6 eV or less, with 1.5 eV or more for holes, were 0.5 eV too low on average. About a fifth of the library was added after this comparison: most of its magnets, ordered alloys and semimetals, every crystal of over 24 atoms, and those with Pr, Nd or a noble gas. Eleven electron barriers with those metals, seven of them Cr's, were then 0.77 eV off, or 0.43 without Cr on BN, which was 2.2 eV too low. Three more were stopped unfinished.", "properties": {"electron barrier": {"bar": "missed, with an error in a change of substrate of 0.63 eV, against a bar of 0.40 and 1.31 for predicting no change", "least_change_taken_as_resolved": "0.65 eV"}, "hole barrier": {"bar": "missed, with an error in a change of substrate of 0.80 eV, against a bar of 0.40 and 1.71 for predicting no change", "least_change_taken_as_resolved": "0.8 eV"}}, "failed": {"a barrier's change between two metals on one substrate": "an error of 0.44 eV, against a bar of 0.40 and 0.38 for predicting no change", "work of separation": "an error in a change of 1.04 J/m², against a bar of 0.45 and 0.54 for predicting no change"}}, "known_limit": "Against measurements of liquid metals on crystals with a gap, this method's works of separation did worse than predicting no change. They are those of ideal, clean faces, and can be many times the measured ones, above all on diamond, SiC and nitrides.", "warnings": ["Nothing tests how far the two crystals would react in time, or whether this interface could be grown. Other faces, endings or oxygen contents can give very different values."], "caution": "Some of these results are doubtful; see the notes after them.", "substrate": {"formula": "InS", "space_group": "Pnnm", "lattice_lengths_A": [4.488, 10.7, 3.954], "face": "(010)", "cells_in_the_ending": 1, "outer_planes_before_relaxing": "S, In at 0.4 Å, In at 2.9 Å", "on_the_relaxed_bare_face": "each element's outermost atom lies at a depth of 0.0 Å for S and 1.0 Å for In", "hse06_gap_eV": 1.89, "r2scan_rvv10_gap_without_spin_orbit_coupling_eV": 1.48, "spin_orbit_coupling_included": true, "bare_ionisation_energy_eV": 6.91, "bare_electron_affinity_eV": 5.02}, "film": {"formula": "Nb5N6", "space_group": "P6_3/mcm", "lattice_lengths_A": [5.2, 5.2, 10.387], "face": "(0001)", "cells_in_the_ending": 1, "outer_planes_before_relaxing": "Nb, N₃ at 1.3 Å, Nb₃ at 2.6 Å (the cut goes through a plane of Nb₂, and leaves it partly filled, with Nb)", "on_the_relaxed_bare_face": "each element's outermost atom lies at a depth of 0.0 Å for Nb and 0.9 Å for N", "note": "The lattice lengths are the unstrained crystal's, and the bare levels the strained film's.", "bare_work_function_eV": 3.5}, "fit": "3 cells of Nb₅N₆(0001) on 4 of InS(010), with [01-10] along [100], in 71.0 Å² and 179 atoms; the film is strained by +1.4% and −0.3% in the plane and −0.2% along its normal", "values": {"electron_barrier_eV": 1.25, "hole_barrier_eV": 0.64, "work_of_separation_J_per_m2": 2.09, "shortest_distance_across_A": 2.37, "interface_dipole_eV": -2.76}, "standard_errors": {}, "definitions": {"electron_barrier_eV": "The substrate's conduction edge less the Fermi level.", "hole_barrier_eV": "The Fermi level less the substrate's valence edge.", "work_of_separation_J_per_m2": "The energy to part the interface into two relaxed slabs, with the film still strained.", "shortest_distance_across_A": "The shortest distance between an atom of the substrate and one of the film.", "interface_dipole_eV": "How far joining raises the film's levels against the substrate's, from where a common vacuum level puts them."}, "search": ["the learned potential PET-MAD, with D3's dispersion, relaxed 32 placings, and has a work of separation of 2.14 J/m² for this one", "InS ends, before relaxing and in one cell of its face, in S, In at 0.4 Å, In at 2.9 Å", "Nb₅N₆ ends, before relaxing and in one cell of its face, in Nb, N₃ at 1.3 Å, Nb₃ at 2.6 Å (the cut goes through a plane of Nb₂, and leaves it partly filled, with Nb)"], "other_endings": [], "bonding": "shortest distance across 2.37 Å (Nb–S, the film's atom first); contacts within 1.17 times their covalent radii and 0.7 Å of both atoms' shortest: Nb–S 5.6 per nm² at 2.37–2.58 Å, Nb–In 2.8 per nm² at 3.11–3.13 Å", "structure": {"cell_A": [[0.0, 8.975, 0.0], [-7.909, -4.488, 0.0], [0.0, 0.0, 56.0]], "symbols": "S In In S S In In S S In In S S In In S S In In S S In In S S In In S S In In S S In In S S In In S S In In S S In In S S In In S S In In S S In In S S In In S S In In S S In In S S In In S S In In S Nb N N N Nb Nb Nb N N N Nb Nb N N N Nb Nb Nb N N N Nb Nb N N N Nb Nb Nb N N N Nb Nb N N N Nb Nb Nb N N N Nb Nb N N N Nb Nb Nb N N N Nb Nb N N N Nb Nb Nb N N N Nb Nb N N N Nb Nb Nb N N N Nb Nb N N N Nb Nb Nb N N N Nb Nb N N N Nb Nb Nb N N N Nb", "substrate_atoms": 80, "positions_from_the_learned_potential_A": [[-1.99, 1.84, 6.75], [-3.97, 0.79, 7.74], [-3.95, 3.92, 10.16], [-1.98, 2.33, 10.5], [-3.95, 0.08, 12.6], [-1.98, 1.68, 12.96], [-1.98, 2.8, 15.51], [-3.95, 4.4, 15.87], [-1.98, 2.16, 17.95], [-3.95, 0.56, 18.31], [-3.95, 3.93, 20.86], [-1.98, 2.33, 21.22], [-3.95, 0.08, 23.3], [-1.98, 1.68, 23.66], [-1.98, 2.8, 26.21], [-3.95, 4.4, 26.57], [-1.94, 2.12, 28.67], [-3.95, 0.48, 29.13], [-3.67, 4.16, 31.97], [-0.77, 1.96, 32.28], [-1.99, 6.33, 6.75], [-3.97, 5.27, 7.74], [-3.95, -0.56, 10.16], [-1.98, 6.82, 10.5], [-3.95, 4.57, 12.6], [-1.98, 6.17, 12.96], [-1.98, 7.29, 15.51], [-3.95, -0.08, 15.87], [-1.98, 6.65, 17.95], [-3.95, 5.05, 18.31], [-3.95, -0.56, 20.86], [-1.98, 6.82, 21.22], [-3.95, 4.57, 23.3], [-1.98, 6.17, 23.66], [-1.98, 7.29, 26.21], [-3.95, -0.08, 26.57], [-2.0, 6.67, 28.66], [-3.9, 4.81, 29.12], [-3.82, 0.32, 32.08], [-2.0, 7.18, 32.0], [-5.95, -2.65, 6.75], [-0.02, 0.79, 7.74], [-7.91, -0.56, 10.16], [-5.93, -2.16, 10.5], [0.0, 0.08, 12.6], [-5.93, -2.8, 12.96], [-5.93, -1.68, 15.51], [0.0, 4.4, 15.87], [-5.93, -2.33, 17.95], [0.0, 0.56, 18.31], [0.0, 3.93, 20.86], [-5.93, -2.16, 21.22], [0.0, 0.08, 23.3], [-5.93, -2.8, 23.66], [-5.93, -1.68, 26.21], [0.0, 4.4, 26.57], [-5.95, -2.5, 28.7], [-0.07, 0.36, 28.95], [-7.15, -1.17, 30.73], [-5.46, -1.76, 32.41], [-5.95, 1.84, 6.75], [-0.02, 5.27, 7.74], [-7.91, 3.92, 10.16], [-5.93, 2.33, 10.5], [0.0, 4.57, 12.6], [-5.93, 1.68, 12.96], [-5.93, 2.8, 15.51], [0.0, 8.89, 15.87], [-5.93, 2.16, 17.95], [0.0, 5.05, 18.31], [0.0, 8.42, 20.86], [-5.93, 2.33, 21.22], [0.0, 4.57, 23.3], [-5.93, 1.68, 23.66], [-5.93, 2.8, 26.21], [0.0, 8.89, 26.57], [-5.9, 2.25, 28.65], [-7.9, 0.75, 28.95], [-7.88, 4.12, 31.57], [-6.02, 2.65, 32.21], [-4.57, 2.38, 49.25], [-5.41, 3.83, 48.36], [-2.88, 2.37, 48.36], [-5.43, 0.94, 48.37], [-1.02, -0.57, 47.01], [-6.39, 2.39, 47.02], [-3.68, 0.83, 47.01], [-5.46, 0.92, 45.7], [-5.41, 3.86, 45.71], [-2.84, 2.36, 45.71], [-1.94, 0.89, 44.44], [-4.57, 2.38, 44.44], [-6.29, 2.34, 43.17], [-1.11, -0.62, 43.17], [-3.67, 0.92, 43.17], [-5.49, 3.88, 41.84], [-5.43, 0.84, 41.84], [-2.78, 2.41, 41.84], [-1.11, -0.62, 40.51], [-3.67, 0.92, 40.51], [-6.29, 2.34, 40.51], [-4.57, 2.36, 39.24], [-1.94, 0.89, 39.24], [-5.4, 3.86, 37.99], [-2.84, 2.35, 37.98], [-5.47, 0.92, 37.98], [-1.01, 8.39, 36.67], [-6.38, 2.39, 36.66], [-3.68, 0.84, 36.65], [-5.42, 0.95, 35.33], [-5.4, 3.83, 35.36], [-2.91, 2.37, 35.33], [-4.62, 2.39, 34.31], [-7.21, -2.1, 49.25], [-0.14, 3.83, 48.36], [-5.52, -2.12, 48.36], [-0.15, 0.94, 48.37], [-3.65, 3.92, 47.01], [-1.12, 2.39, 47.02], [-6.31, 5.32, 47.01], [-0.19, 0.92, 45.7], [-0.14, 3.86, 45.71], [-5.48, -2.13, 45.71], [-4.57, 5.38, 44.44], [-7.2, -2.11, 44.44], [-1.02, 2.34, 43.17], [-3.74, 3.87, 43.17], [-6.31, -3.56, 43.17], [-0.22, 3.88, 41.84], [-0.16, 0.84, 41.84], [-5.42, -2.08, 41.84], [-3.74, 3.87, 40.51], [-6.31, -3.57, 40.51], [-1.02, 2.34, 40.51], [-7.21, -2.11, 39.24], [-4.57, 5.37, 39.25], [-0.14, 3.86, 37.97], [-5.48, -2.13, 38.01], [-0.2, 0.92, 37.98], [-3.65, 3.89, 36.66], [-1.11, 2.39, 36.63], [-6.32, 5.32, 36.68], [-0.12, 0.94, 35.34], [-0.1, 3.79, 35.3], [-5.52, -2.13, 35.41], [-7.18, -2.12, 34.31], [-1.94, 6.87, 49.25], [-2.77, -0.65, 48.36], [-0.25, 6.86, 48.36], [-2.79, 5.43, 48.37], [-6.29, -0.57, 47.01], [-3.75, -2.09, 47.02], [-1.04, 5.32, 47.01], [-2.83, 5.41, 45.7], [-2.78, -0.62, 45.71], [-0.21, 6.85, 45.71], [-7.21, 0.89, 44.44], [-1.93, 6.86, 44.44], [-3.66, 6.83, 43.17], [-6.38, -0.62, 43.17], [-1.03, 5.41, 43.17], [-2.85, -0.61, 41.84], [-2.79, 5.33, 41.84], [-0.15, 6.9, 41.84], [-6.38, -0.62, 40.51], [-1.03, 5.41, 40.51], [-3.66, 6.83, 40.51], [-1.93, 6.85, 39.24], [-7.2, 0.89, 39.24], [-2.77, -0.62, 37.98], [-0.2, 6.84, 37.98], [-2.83, 5.4, 37.99], [-6.28, -0.59, 36.66], [-3.75, -2.1, 36.67], [-1.04, 5.31, 36.66], [-2.78, 5.44, 35.35], [-2.77, -0.67, 35.34], [-0.26, 6.86, 35.34], [-1.94, 6.88, 34.36]], "relaxed_positions_A": [[-1.99, 1.84, 6.75], [-3.97, 0.79, 7.74], [-3.95, 3.92, 10.16], [-1.98, 2.33, 10.5], [-3.95, 0.08, 12.6], [-1.98, 1.68, 12.96], [-1.98, 2.8, 15.51], [-3.95, 4.4, 15.87], [-1.98, 2.16, 17.95], [-3.95, 0.56, 18.31], [-3.95, 3.93, 20.86], [-1.98, 2.33, 21.22], [-3.95, 0.08, 23.3], [-1.98, 1.68, 23.66], [-1.98, 2.8, 26.21], [-3.95, 4.4, 26.57], [-1.95, 2.13, 28.67], [-3.94, 0.47, 29.12], [-3.68, 4.17, 31.93], [-0.83, 1.96, 32.35], [-1.99, 6.33, 6.75], [-3.97, 5.27, 7.74], [-3.95, -0.56, 10.16], [-1.98, 6.82, 10.5], [-3.95, 4.57, 12.6], [-1.98, 6.17, 12.96], [-1.98, 7.29, 15.51], [-3.95, -0.08, 15.87], [-1.98, 6.65, 17.95], [-3.95, 5.05, 18.31], [-3.95, -0.56, 20.86], [-1.98, 6.82, 21.22], [-3.95, 4.57, 23.3], [-1.98, 6.17, 23.66], [-1.98, 7.29, 26.21], [-3.95, -0.08, 26.57], [-2.02, 6.66, 28.66], [-3.93, 4.83, 29.11], [-3.86, 0.28, 32.08], [-1.97, 7.15, 32.0], [-5.95, -2.65, 6.75], [-0.02, 0.79, 7.74], [-7.91, -0.56, 10.16], [-5.93, -2.16, 10.5], [0.0, 0.08, 12.6], [-5.93, -2.8, 12.96], [-5.93, -1.68, 15.51], [0.0, 4.4, 15.87], [-5.93, -2.33, 17.95], [0.0, 0.56, 18.31], [0.0, 3.93, 20.86], [-5.93, -2.16, 21.22], [0.0, 0.08, 23.3], [-5.93, -2.8, 23.66], [-5.93, -1.68, 26.21], [0.0, 4.4, 26.57], [-5.95, -2.47, 28.69], [-0.06, 0.37, 28.94], [-7.21, -1.18, 30.75], [-5.47, -1.86, 32.38], [-5.95, 1.84, 6.75], [-0.02, 5.27, 7.74], [-7.91, 3.92, 10.16], [-5.93, 2.33, 10.5], [0.0, 4.57, 12.6], [-5.93, 1.68, 12.96], [-5.93, 2.8, 15.51], [0.0, 8.89, 15.87], [-5.93, 2.16, 17.95], [0.0, 5.05, 18.31], [0.0, 8.42, 20.86], [-5.93, 2.33, 21.22], [0.0, 4.57, 23.3], [-5.93, 1.68, 23.66], [-5.93, 2.8, 26.21], [0.0, 8.89, 26.57], [-5.89, 2.23, 28.65], [-7.91, 0.75, 28.94], [-7.85, 4.14, 31.56], [-6.03, 2.61, 32.23], [-4.56, 2.38, 49.22], [-5.4, 3.83, 48.33], [-2.87, 2.36, 48.33], [-5.41, 0.93, 48.33], [-1.0, -0.58, 46.98], [-6.38, 2.39, 46.99], [-3.66, 0.83, 46.98], [-5.45, 0.92, 45.67], [-5.4, 3.86, 45.67], [-2.83, 2.35, 45.67], [-1.92, 0.89, 44.41], [-4.55, 2.37, 44.41], [-6.28, 2.34, 43.14], [-1.09, -0.62, 43.13], [-3.66, 0.92, 43.13], [-5.48, 3.88, 41.81], [-5.42, 0.84, 41.81], [-2.77, 2.41, 41.81], [-1.09, -0.62, 40.48], [-3.66, 0.92, 40.48], [-6.28, 2.34, 40.48], [-4.55, 2.36, 39.15], [-1.93, 0.89, 39.24], [-5.41, 3.86, 37.99], [-2.82, 2.35, 37.98], [-5.45, 0.9, 37.99], [-0.99, 8.39, 36.66], [-6.37, 2.39, 36.65], [-3.67, 0.82, 36.65], [-5.41, 0.94, 35.36], [-5.39, 3.82, 35.37], [-2.9, 2.35, 35.35], [-4.61, 2.38, 34.29], [-7.19, -2.11, 49.22], [-0.12, 3.83, 48.33], [-5.51, -2.12, 48.33], [-0.14, 0.93, 48.33], [-3.64, 3.91, 46.98], [-1.1, 2.39, 46.99], [-6.3, 5.32, 46.98], [-0.18, 0.92, 45.67], [-0.13, 3.86, 45.67], [-5.46, -2.13, 45.67], [-4.56, 5.38, 44.41], [-7.19, -2.12, 44.41], [-1.01, 2.34, 43.14], [-3.73, 3.87, 43.13], [-6.29, -3.57, 43.13], [-0.2, 3.88, 41.81], [-0.14, 0.84, 41.81], [-5.4, -2.08, 41.81], [-3.73, 3.86, 40.48], [-6.29, -3.57, 40.48], [-1.01, 2.34, 40.48], [-7.19, -2.12, 39.15], [-4.56, 5.37, 39.25], [-0.14, 3.86, 37.98], [-5.45, -2.13, 38.01], [-0.18, 0.9, 37.99], [-3.64, 3.89, 36.65], [-1.11, 2.38, 36.64], [-6.3, 5.3, 36.67], [-0.12, 0.94, 35.36], [-0.09, 3.79, 35.33], [-5.51, -2.14, 35.42], [-7.17, -2.13, 34.3], [-1.92, 6.87, 49.22], [-2.76, -0.66, 48.33], [-0.23, 6.85, 48.33], [-2.78, 5.42, 48.33], [-6.27, -0.58, 46.98], [-3.74, -2.1, 46.99], [-1.03, 5.32, 46.98], [-2.81, 5.4, 45.67], [-2.76, -0.63, 45.67], [-0.19, 6.84, 45.67], [-7.19, 0.89, 44.41], [-1.92, 6.86, 44.41], [-3.64, 6.82, 43.14], [-6.36, -0.62, 43.13], [-1.02, 5.41, 43.13], [-2.84, -0.61, 41.81], [-2.78, 5.33, 41.81], [-0.13, 6.89, 41.81], [-6.36, -0.62, 40.48], [-1.02, 5.41, 40.48], [-3.64, 6.83, 40.48], [-1.92, 6.85, 39.15], [-7.2, 0.89, 39.24], [-2.77, -0.62, 37.99], [-0.18, 6.84, 37.99], [-2.81, 5.38, 38.0], [-6.26, -0.59, 36.66], [-3.74, -2.1, 36.67], [-1.03, 5.29, 36.67], [-2.77, 5.43, 35.38], [-2.74, -0.69, 35.37], [-0.26, 6.84, 35.36], [-1.92, 6.86, 34.36]], "largest_force_eV_per_A": 0.058}, "notes_on_the_results": {"warnings": ["The joined cell has rearranged, moving an atom of S in InS by 1.3 Å, and another search could end elsewhere."]}, "run_times": ["structure search with the learned potential PET-MAD and D3 (179 atoms): 385 s on 16 vCPUs (AMD EPYC).", "r²SCAN+rVV10 potentials and edges of a bulk crystal in our DFT code (8 atoms): 10 s on 16 vCPUs (Intel Xeon).", "HSE06 band edges of a bulk crystal in our DFT code (8 atoms): 8 s on 16 vCPUs (AMD EPYC).", "r²SCAN+rVV10 relaxation of a slab in our DFT code, 2 runs (80 to 179 atoms): 64 to 508 s each on 16 vCPUs (AMD EPYC).", "r²SCAN+rVV10 single point of a slab in our DFT code (179 atoms): 584 s on 60 vCPUs (Intel Xeon).", "r²SCAN+rVV10 single point of a slab in our DFT code (80 atoms): 79 s on 16 vCPUs (AMD EPYC).", "r²SCAN+rVV10 relaxation of a slab in our DFT code (99 atoms): 306 s on 16 vCPUs (AMD EPYC).", "r²SCAN+rVV10 single point of a slab in our DFT code (99 atoms): 287 s on 16 vCPUs (AMD EPYC)."]}